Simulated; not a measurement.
{"title": "O dissolved in NbB₂, between its sites and at its vacancies", "series": ["Light impurities in NbB₂, at B vacancies", "Light impurities in NbB₂, at Nb vacancies", "Light impurities in NbB₂, between the sites", "O in conducting borides, oxides and phosphides, at vacancies", "O in conducting borides, oxides and phosphides, between the sites"], "method": "Plane-wave PAW DFT in VASP 6.6.1, in a neutral periodic cell of the ideal crystal, of fixed size, with no spin–orbit coupling. The supercells have no spin, though PBEsol tested the guest's main structures for a moment. The learned potentials PET-OMat-S 1.0 and PET-MAD-S 1.6 proposed structures and shaped the optimiser's steps, and give none of the values. r²SCAN relaxed them with quicker settings: a coarse 2×2×2 k-mesh, a smearing of 0.2 eV, a cutoff of 400 eV, and softer PAW datasets, some with fewer semicore shells. Those also gave the guest's force constants, by central differences with the host held still. Its final energies are single points at 500 eV, with the recommended or harder datasets, on a 5×5×5 mesh in the coarse mesh's density (Harris's energy), extrapolated from a smearing of 0.1 eV to none. For those each structure was given any symmetry that it had within 0.1 Å, and stretched to those datasets' lattice, which was relaxed at 800 eV. r²SCAN+rVV10, PBEsol and RPBE gave single points at those structures on the coarse mesh, stretched to each one's own lattice (for r²SCAN+rVV10 only to first order, by the pressure), and take r²SCAN's correction for the mesh and its force constants. Each relaxed its own gases and elements.", "search": "Each potential relaxed the guest from starts all over the crystal and within 2.8 Å of each vacancy, and shook the lowest forms. Forms with a neighbour of another element in the vacancy, and the guest at that neighbour's site, were also sought. r²SCAN screened the unlike low ones by single points, and relaxed the likeliest. A lower form can be missed, and the guest meets no other defect or guest. Twenty random cases were searched again, harder and from another seed but with the same potentials. They gave no lower interstitial, and one trap that was 0.04 eV lower. ", "definitions": "A solution energy is that of putting one guest atom in the crystal, in the lowest form found, and is positive where that costs energy. It's static unless it has the zero-point energies, of the guest and the gas alone. At a vacancy the guest may take the empty site or lie beside it, and the removed atom joins its own pure element (α-rhombohedral B; body-centred cubic Nb), so those energies are lower in a crystal that is poor in that element, and the sites are not for one equilibrium. A binding energy is that gained when an interstitial guest meets a vacancy that is already there. A solubility is the guests per host atom in equilibrium with 1 bar of each named gas, for an ideal gas and guests that don't meet. Above about −2 it only says how far the guest's activity must fall for the solution to be dilute, and any compound that the guest forms with the host would cap it. Values at a temperature count the guest's own harmonic vibrations and its equivalent places, but not the host's vibrations, expansion, melting or changes of phase, which can be worth a decade or two. A relaxation volume is the defect's swelling of the crystal at a fixed shape: the rise in the cell's pressure times its volume, over the bulk modulus for an even scaling of the perfect crystal. A free crystal's can differ much where the crystal is anisotropic or its atoms shift under pressure, and a small one even in sign. The strain energy is roughly what the even swelling would release, and hasn't been taken off.", "known_errors": "We found no sound measurement for this sort of guest and host, so these values are unchecked. In tests, a still finer mesh moved solution and binding energies by up to 0.07 eV (6%) in eight cases, harder datasets at 600 eV by up to 0.04 eV (1%) in six, and a self-consistent density moved five solution energies by up to 0.03 eV (1%). Seventeen metals' vacancies were within 3% of a second program's. The fine mesh's own correction can be 0.6 eV (20 to 60%), so the other methods, which borrow it, aren't wholly independent. The cell's size wasn't tested. Relaxation volumes come from the coarse mesh, and were up to 12% off for five interstitials, and probably about 20% for copper's vacancy, though one doubtful test gave 50%.", "doubts": ["Some of these results are doubtful; see the notes after them."], "host": {"name": "NbB₂", "structure": "AlB₂ type", "space_group": "P6/mmm (191)", "r²SCAN lattice constants, Å": [3.101, 3.101, 3.322], "r²SCAN bulk modulus, under a uniform stretch with no relaxation, GPa": 297, "supercell": "192 sites, about 12 Å or more from their images", "formation energy, eV per atom": {"r²SCAN": -0.76, "r²SCAN+rVV10": -0.77, "PBEsol": -0.79, "RPBE": -0.72}, "r²SCAN mean Bader charges, e": {"Nb": 1.39, "B": -0.7}}, "forms": {"as an interstitial": {"solution energy, eV": {"from O₂ gas": {"static": {"r²SCAN": 1.66, "r²SCAN+rVV10": 1.6, "PBEsol": 1.84, "RPBE": 2.14}, "with zero-point energies": {"r²SCAN": 1.74, "r²SCAN+rVV10": 1.67, "PBEsol": 1.92, "RPBE": 2.22}}, "from H₂O, leaving H₂": {"static": {"r²SCAN": 4.15, "r²SCAN+rVV10": 4.08, "PBEsol": 4.47, "RPBE": 4.51}, "with zero-point energies": {"r²SCAN": 3.97, "r²SCAN+rVV10": 3.91, "PBEsol": 4.3, "RPBE": 4.34}}}, "agreement": "r²SCAN, r²SCAN+rVV10, PBEsol and RPBE put the static solution energy from O₂ gas from 1.60 to 2.14 eV, a spread of 33% of r²SCAN's value.", "log₁₀ of the solubility in this form": {"under O₂": {"100 °C": {"r²SCAN": -27.9, "r²SCAN+rVV10": -27.0, "PBEsol": -30.3, "RPBE": -34.4}, "400 °C": {"r²SCAN": -17.6, "r²SCAN+rVV10": -17.1, "PBEsol": -18.9, "RPBE": -21.2}, "800 °C": {"r²SCAN": -12.8, "r²SCAN+rVV10": -12.5, "PBEsol": -13.6, "RPBE": -15.1}}, "under H₂O and H₂": {"100 °C": {"r²SCAN": -56.2, "r²SCAN+rVV10": -55.3, "PBEsol": -60.6, "RPBE": -61.1}, "400 °C": {"r²SCAN": -32.1, "r²SCAN+rVV10": -31.6, "PBEsol": -34.6, "RPBE": -34.9}, "800 °C": {"r²SCAN": -20.8, "r²SCAN+rVV10": -20.5, "PBEsol": -22.4, "RPBE": -22.6}}}, "r²SCAN's lowest form": {"form": "The guest lies 1.09 Å from the nearest site, which is one of B.", "guest's nearest atoms' distances, Å": {"B": [1.41, 1.41]}, "guest's Bader charge, e": -1.7, "guest's Bader volume, Å³": 8.3, "quanta of the guest's vibrations, meV": [67, 80, 111], "relaxation volume, Å³": 12.8, "strain energy of the fixed cell, eV": 0.08, "atoms around the guest (x y z from it, Å)": "B 0.00 1.22 0.72; B 0.00 -1.22 0.72; Nb -1.70 0.00 -1.26; Nb 1.70 0.00 -1.26; B -1.57 -1.88 0.65; B 1.57 1.88 0.65; B 1.57 -1.88 0.65; B -1.57 1.88 0.65; B 0.00 0.90 -2.72; B 0.00 -0.90 -2.72; Nb -1.58 0.00 2.40; Nb 1.58 0.00 2.40; Nb 0.00 -2.75 -1.09; Nb 0.00 2.75 -1.09; B -3.07 0.89 0.61; B -3.07 -0.89 0.61; B 3.07 0.89 0.61; B 3.07 -0.89 0.61"}}, "at the B vacancy": {"lone vacancy's formation energy, eV": {"r²SCAN": 0.18, "r²SCAN+rVV10": 0.22, "PBEsol": 0.37, "RPBE": 0.21}, "solution energy, with the making of the vacancy, eV": {"from O₂ gas": {"static": {"r²SCAN": 0.84, "r²SCAN+rVV10": 0.78, "PBEsol": 1.05, "RPBE": 1.31}, "with zero-point energies": {"r²SCAN": 0.87, "r²SCAN+rVV10": 0.82, "PBEsol": 1.08, "RPBE": 1.35}}, "from H₂O, leaving H₂": {"static": {"r²SCAN": 3.33, "r²SCAN+rVV10": 3.27, "PBEsol": 3.68, "RPBE": 3.68}, "with zero-point energies": {"r²SCAN": 3.11, "r²SCAN+rVV10": 3.05, "PBEsol": 3.47, "RPBE": 3.47}}}, "binding energy, eV": {"static": {"r²SCAN": 1.0, "r²SCAN+rVV10": 1.03, "PBEsol": 1.16, "RPBE": 1.04}, "with zero-point energies": {"r²SCAN": 1.04, "r²SCAN+rVV10": 1.08, "PBEsol": 1.21, "RPBE": 1.09}}, "agreement": "r²SCAN, r²SCAN+rVV10, PBEsol and RPBE put the static binding energy from 1.00 to 1.16 eV, a spread of 16% of r²SCAN's value.", "log₁₀ of the vacancies per host atom that would trap half of the guests": {"100 °C": {"r²SCAN": -14.8, "r²SCAN+rVV10": -15.2, "PBEsol": -17.0, "RPBE": -15.4}, "400 °C": {"r²SCAN": -8.6, "r²SCAN+rVV10": -8.9, "PBEsol": -9.9, "RPBE": -9.0}, "800 °C": {"r²SCAN": -5.8, "r²SCAN+rVV10": -6.0, "PBEsol": -6.6, "RPBE": -6.0}}, "in r²SCAN": {"form": "The guest lies 0.79 Å from the nearest site, which is one of B. Site with no atom of its own within 0.7 Å: B (0.8 Å from the guest).", "guest's nearest atoms' distances, Å": {"B": [1.38]}, "guest's Bader charge, e": -1.52, "guest's Bader volume, Å³": 9.2, "quanta of the guest's vibrations, meV": [31, 49, 93], "relaxation volume, Å³": 6.0, "strain energy of the fixed cell, eV": 0.02, "atoms around the guest (x y z from it, Å)": "B 1.16 0.67 -0.33; Nb -0.67 1.48 1.44; Nb 0.95 -1.32 1.44; B -0.66 -2.29 -0.34; B -2.31 0.57 -0.34; B 0.98 2.38 -0.32; B 2.55 -0.34 -0.32; Nb -0.66 1.49 -2.08; Nb 0.96 -1.32 -2.08; Nb -2.23 -1.28 1.37; B -0.63 -0.37 2.99; B 0.91 -3.04 -0.32; B -2.17 2.31 -0.32; B 0.93 0.54 3.00; Nb -2.19 -1.26 -1.95; Nb 2.54 1.46 1.40; B 2.47 -2.13 -0.32; B -0.61 3.21 -0.32"}}, "at the Nb vacancy": {"lone vacancy's formation energy, eV": {"r²SCAN": 1.34, "r²SCAN+rVV10": 1.49, "PBEsol": 1.86, "RPBE": 1.35}, "solution energy, with the making of the vacancy, eV": {"from O₂ gas": {"static": {"r²SCAN": 1.76, "r²SCAN+rVV10": 1.79, "PBEsol": 2.19, "RPBE": 2.15}, "with zero-point energies": {"r²SCAN": 1.82, "r²SCAN+rVV10": 1.86, "PBEsol": 2.26, "RPBE": 2.22}}, "from H₂O, leaving H₂": {"static": {"r²SCAN": 4.25, "r²SCAN+rVV10": 4.28, "PBEsol": 4.83, "RPBE": 4.51}, "with zero-point energies": {"r²SCAN": 4.06, "r²SCAN+rVV10": 4.09, "PBEsol": 4.65, "RPBE": 4.34}}}, "binding energy, eV": {"static": {"r²SCAN": 1.24, "r²SCAN+rVV10": 1.29, "PBEsol": 1.51, "RPBE": 1.34}, "with zero-point energies": {"r²SCAN": 1.26, "r²SCAN+rVV10": 1.31, "PBEsol": 1.52, "RPBE": 1.35}}, "agreement": "r²SCAN, r²SCAN+rVV10, PBEsol and RPBE put the static binding energy from 1.24 to 1.51 eV, a spread of 22% of r²SCAN's value.", "log₁₀ of the vacancies per host atom that would trap half of the guests": {"100 °C": {"r²SCAN": -17.8, "r²SCAN+rVV10": -18.4, "PBEsol": -21.3, "RPBE": -19.1}, "400 °C": {"r²SCAN": -10.2, "r²SCAN+rVV10": -10.6, "PBEsol": -12.2, "RPBE": -10.9}, "800 °C": {"r²SCAN": -6.7, "r²SCAN+rVV10": -7.0, "PBEsol": -8.0, "RPBE": -7.2}}, "in r²SCAN": {"form": "The guest lies 1.37 Å from the nearest site, which is one of B. Site with no atom of its own within 0.7 Å: Nb (1.4 Å from the guest).", "guest's nearest atoms' distances, Å": {"B": [1.44, 1.44]}, "guest's Bader charge, e": -1.66, "guest's Bader volume, Å³": 9.8, "quanta of the guest's vibrations, meV": [63, 82, 88], "relaxation volume, Å³": 2.5, "strain energy of the fixed cell, eV": 0.0, "atoms around the guest (x y z from it, Å)": "B 1.03 -0.31 0.95; B -0.78 0.74 0.95; Nb 0.98 1.70 -0.83; B -2.25 -0.14 1.02; B 1.00 -2.02 1.02; B 0.96 -0.14 -2.39; B -0.60 0.76 -2.39; B 2.50 0.73 0.95; B -0.62 2.52 0.95; Nb -2.23 1.70 -0.73; Nb 2.59 -1.08 -0.73; Nb -0.62 -1.07 2.71; B -0.59 -2.79 0.94; B -2.12 -1.90 0.94; B -2.11 -0.14 -2.31; B 0.94 -1.90 -2.31; Nb 0.93 1.62 2.63"}}}, "notes_on_the_results": {"doubts": ["In r²SCAN, vacancies of all its elements, in the crystal's own proportions, cost only -0.20 eV each. So the real crystal is probably full of them, and the ideal one may describe it poorly."]}, "run_times": ["a perfect crystal, relaxed in r²SCAN in VASP, 4 runs (1 to 12 atoms): 56 to 417 s each on 32 vCPUs (AMD EPYC, Intel Xeon).", "a perfect crystal, relaxed in PBEsol in VASP, 3 runs (1 to 12 atoms): 43 to 209 s each on 32 vCPUs (AMD EPYC, Intel Xeon).", "a perfect crystal, relaxed in RPBE in VASP, 3 runs (1 to 12 atoms): 41 to 324 s each on 32 vCPUs (AMD EPYC).", "a perfect crystal, relaxed in r²SCAN+rVV10 in VASP, 3 runs (1 to 12 atoms): 102 to 400 s each on 32 vCPUs (AMD EPYC, Intel Xeon).", "a reference gas, relaxed in r²SCAN in VASP, with its vibrations, 3 runs (2 to 3 atoms): 197 to 478 s each on 16 vCPUs (AMD EPYC).", "a reference gas, relaxed in PBEsol in VASP, with its vibrations, 3 runs (2 to 3 atoms): 195 to 297 s each on 16 vCPUs (AMD EPYC, Intel Xeon).", "a reference gas, relaxed in RPBE in VASP, with its vibrations, 3 runs (2 to 3 atoms): 90 to 297 s each on 16 vCPUs (AMD EPYC, Intel Xeon).", "a reference gas, relaxed in r²SCAN+rVV10 in VASP, with its vibrations, 3 runs (2 to 3 atoms): 550 to 1,077 s each on 16 vCPUs (AMD EPYC).", "single points in r²SCAN and r²SCAN+rVV10 in VASP, with Bader charges by critic2, and r²SCAN's levels on the fine mesh, 8 runs (191 to 193 atoms): 3,785 to 15,383 s each on 32 vCPUs (AMD EPYC, Intel Xeon).", "a PBEsol single point in VASP, on the coarse mesh, 8 runs (191 to 193 atoms): 976 to 1,648 s each on 16 vCPUs (AMD EPYC, Intel Xeon).", "a RPBE single point in VASP, on the coarse mesh, 8 runs (191 to 193 atoms): 1,145 to 1,869 s each on 16 vCPUs (AMD EPYC, Intel Xeon).", "a search for forms and paths with the learned potential PET-OMat-S 1.0, which only proposes structures (193 atoms): 3,744 s on 8 vCPUs (Intel Xeon).", "a search for forms and paths with the learned potential PET-MAD-S 1.6, which only proposes structures (193 atoms): 6,689 s on 8 vCPUs (AMD EPYC).", "the choice of the next runs, with any further paths from the learned potential PET-OMat-S 1.0, 5 runs: 2 to 365 s each on 4 vCPUs (AMD EPYC, Intel Xeon).", "a r²SCAN single point in VASP, to screen a proposed structure, 13 runs (192 to 193 atoms): 956 to 1,915 s each on 16 vCPUs (AMD EPYC, Intel Xeon).", "a r²SCAN relaxation in VASP, with the guest's force constants, 3 runs (192 to 193 atoms): 4,627 to 8,395 s each on 32 vCPUs (AMD EPYC).", "a r²SCAN search for a saddle in VASP, with the guest's force constants and a descent to its ends, 3 runs (193 atoms): 4,604 to 15,973 s each on 32 vCPUs (AMD EPYC).", "PBEsol single points in VASP, with and without spin, 4 runs (192 to 193 atoms): 2,977 to 4,243 s each on 16 vCPUs (AMD EPYC, Intel Xeon).", "a search for single sites' forms with the learned potential PET-MAD-S 1.6, which only proposes structures, 2 runs (191 atoms): 535 to 598 s each on 4 vCPUs (Intel Xeon).", "a search for single sites' forms with the learned potential PET-OMat-S 1.0, which only proposes structures, 2 runs (191 atoms): 394 to 405 s each on 4 vCPUs (Intel Xeon).", "a r²SCAN relaxation in VASP, 2 runs (191 atoms): 2,281 to 2,402 s each on 32 vCPUs (AMD EPYC).", "a search for the guest's forms at a vacancy with the learned potential PET-OMat-S 1.0, which only proposes structures, 4 runs (192 atoms): 208 to 255 s each on 8 vCPUs (AMD EPYC, Intel Xeon).", "a search for the guest's forms at a vacancy with the learned potential PET-MAD-S 1.6, which only proposes structures, 2 runs (192 atoms): 306 to 347 s each on 8 vCPUs (Intel Xeon)."]}